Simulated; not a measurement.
{"formula": "Cs3Gd2Br9", "space_group": "R-3c", "property": "orbital make-up of the electronic states", "method": {"name": "r²SCAN+rVV10, with Löwdin's projections of the states", "program": "our DFT code", "known_error": "In our tests on 61 crystals, our DFT code and VASP agreed within 0.05 eV on a centre and 1 point on a share nine times in ten, but another choice of orbitals often changes a share by 10 to 60% of itself, and typically moves a centre by 0.1 eV, or by 0.3 for an early metal's d and 0.7 for a metal's p."}, "notes": ["Our DFT code projects the states on free atoms' orbitals, made orthogonal by Löwdin's method, and our own script averages over energy, so counts and shares are approximate.", "A shell's centre is the mean energy of the middle 80% of its filled states, over all its element's atoms, and its marks are the means around their 10% and 90% points. Its count includes its share of the bonds, so a formally empty shell has one too.", "r²SCAN puts Gd's filled 4f states about 3 eV too high, and its empty ones too low.", "Energies are from the valence-band top, and states are counted down to −12 eV, or −17 for Cs 5p, Gd 5d and Br 4p. A shell may have gaps between its marks, so its centre is a mean and needn't be a level. Weight in a distant band can pull a mark far out, and the centre too.", "The shares of the highest filled and the lowest empty state are means over any states that are degenerate with them. Those within 0.3 eV can differ, since a flatter band nearby can outweigh that state.", "The rest of the states lies in shells that aren't named, such as most elements' outer s, or in no orbital, as between the atoms. Most metals' empty p shells aren't projected on, so their neighbours' counts and shares take in part of that weight.", "The empty d shell of Cs isn't projected on, so the other atoms' shares take in part of that weight.", "The d shell of Gd is wide enough to take in part of the neighbours' states, so its weight in the filled states can be too high.", "These states are calculated without spin–orbit coupling, which would split Br 4p, Cs 5p and Gd 4f.", "The remaining notes are on the crystal's structure and ground state.", "The gap of a halide in r²SCAN+rVV10 is typically 25 to 35% too narrow, by our tests.", "r²SCAN+rVV10 can choose the wrong magnetic order, or give one to a crystal that really has none."], "caution": "The crystal's structure or ground state is in some doubt; see the notes after the results.", "structure": {"cell": {"a": 13.595, "c": 19.142}, "sites": [["Cs", "18e", 0.3372, 0, 0.25], ["Gd", "12c", 0, 0, 0.1478], ["Br", "18e", 0.8404, 0, 0.25], ["Br", "36f", 0.0072, 0.1825, 0.4165]], "relaxed_in": "r²SCAN+rVV10", "starting_structure": "a guess, made by putting other elements into another crystal's structure, and relaxing or resizing it with learned potentials"}, "values": {"filled_shells": {"Cs 5p": {"electrons_per_atom": 6.0, "centre_eV": -6.54, "lower_mark_eV": -6.6, "upper_mark_eV": -6.5}, "Gd 5d": {"electrons_per_atom": 1.8, "centre_eV": null, "lower_mark_eV": null, "upper_mark_eV": -0.7}, "Gd 4f": {"electrons_per_atom": 7.1, "centre_eV": -3.59, "lower_mark_eV": -3.6, "upper_mark_eV": -3.5}, "Br 4p": {"electrons_per_atom": 5.5, "centre_eV": -1.14, "lower_mark_eV": -2.3, "upper_mark_eV": -0.3}}, "shares_within_0.3_eV_of_the_valence_band_top_percent": {"Br 4p": 97, "Gd 5d": 1, "Gd 4f": 1, "the rest": 1}, "shares_within_0.3_eV_of_the_conduction_band_bottom_percent": {"Gd 4f": 97, "Br 4p": 1, "Gd 5d": 1, "the rest": 1}, "shares_of_the_highest_filled_state_percent": {"Br 4p": 99}, "shares_of_the_lowest_empty_state_percent": {"Gd 4f": 96, "Gd 5d": 2, "Br 4p": 1, "the rest": 1}}, "ground_state": {"method": "r²SCAN+rVV10", "program": "our DFT code", "energy_above_hull_meV_per_atom": 0, "magnetic_order": "antiferromagnetic", "kind_of_order_is_decided_in_this_method": false}, "notes_on_the_results": {"notes": ["Part of Gd 5d lies far down, among the s bands, which pull its lower mark down to −13.1 eV, and can pull its centre too, which comes out at −2.82 eV, so neither is given as a value.", "The highest energy at which Cs 5p holds most of the states is −6.48 eV, and the next band begins 2.85 eV above that.", "The remaining notes are on the crystal's structure and ground state.", "The magnetic order is undecided, since the lowest states are too close to rank with confidence."]}, "run_times": {"this_property": ["Our DFT code, r²SCAN+rVV10 single point with density of states (28 atoms, 3×3×3 k-mesh, 6×6×6 k-mesh for the density of states, spin-polarised): 7.2 min on 16 vCPUs (Intel Xeon)."]}}